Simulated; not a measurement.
{"material": "I4/mmm VNi₃(001) on Cmc2₁ Gd₃GaO₆(110)", "family": "metals on semiconductors and insulators", "design": {"substrate": "Gd3GaO6", "film": "VNi3", "fit": 1}, "method": "One abrupt interface between two stoichiometric slabs in vacuum, at 0 K, with the film strained to the substrate. Indices are on the axes of each space group's standard setting. Each crystal was relaxed beforehand in r²SCAN+rVV10 in VASP. The learned potential PET-MAD ranked its faces and endings, and with D3 chose the arrangement, and but for magnetic metals and some other magnets set the film's thinning and inner displacements and each slab's far face, which DFT holds as they are. r²SCAN+rVV10 in our DFT code (PAW, 480 eV, dipole correction) relaxed up to 6 Å on each side of the interface, and the same atoms of each slab alone, for up to three pairs of endings. The values are those of the pair with the highest work of separation less the cost of its two cuts, which is the potential's less what the bare slabs gain in DFT. Band edges are those of the unstrained bulk crystals in HSE06, plus any spin–orbit shift from r²SCAN in VASP, lined up by the atoms' potentials in each slab's middle, and followed to the interface along any field there.", "check_against_measurements": {"summary": "The barriers were compared with published measurements on 249 pairs, whatever face was measured and with a pair's two barriers related by its measured gap, and were 0.45 eV off for electrons and 0.53 for holes (root mean square), with the largest misses on wide gaps. Their differences between two substrates under one metal beat predicting none, though for electrons only narrowly without the gaps of over 5 eV, but those between two metals on one substrate didn't: they were 0.44 eV off against 0.38, though 70% of those measured at 0.2 eV or more had the right sign. The works were compared with those of 62 pairs, mostly from liquid drops on ceramics or glass and then raised by 28% (the median by which the solid metals' calculated surface energies exceed their liquids' measured surface tensions), and were 0.76 J/m² too high on average, most of all on nitrides, SiC and diamond, and their differences were worse than predicting none (1.04 against 0.54 J/m²). The dipole is unchecked. Where two metals' barriers were calculated to differ by 0.65 eV or more, the measured difference was typically a third of that, so a ranking of metals is the calculation's, and may not hold in real contacts. The 25 electron barriers that were calculated at 0.6 eV or less, with 1.5 eV or more for holes, were 0.5 eV too low on average. About a fifth of the library was added after this comparison: most of its magnets, ordered alloys and semimetals, every crystal of over 24 atoms, and those with Pr, Nd or a noble gas. Eleven electron barriers with those metals, seven of them Cr's, were then 0.77 eV off, or 0.43 without Cr on BN, which was 2.2 eV too low. Three more were stopped unfinished.", "properties": {"electron barrier": {"bar": "missed, with an error in a change of substrate of 0.63 eV, against a bar of 0.40 and 1.31 for predicting no change", "least_change_taken_as_resolved": "0.65 eV"}, "hole barrier": {"bar": "missed, with an error in a change of substrate of 0.80 eV, against a bar of 0.40 and 1.71 for predicting no change", "least_change_taken_as_resolved": "0.8 eV"}}, "failed": {"a barrier's change between two metals on one substrate": "an error of 0.44 eV, against a bar of 0.40 and 0.38 for predicting no change", "work of separation": "an error in a change of 1.04 J/m², against a bar of 0.45 and 0.54 for predicting no change"}}, "known_limit": "Against measurements of liquid metals on crystals with a gap, this method's works of separation did worse than predicting no change. They are those of ideal, clean faces, and can be many times the measured ones, above all on diamond, SiC and nitrides. Where our DFT code holds a lanthanide's 4f shell in the core, it uses pslibrary's PAW files with an added f projector. That projector was set by agreement with VASP, so a repeat in VASP isn't wholly independent.", "warnings": ["The 4f electrons of Gd are held in the core, as for a trivalent atom, by pslibrary's PAW files with an added f projector that was set by agreement with VASP.", "Nothing tests how far the two crystals would react in time, or whether this interface could be grown. Other faces, endings or oxygen contents can give very different values."], "caution": "Some of these results are doubtful; see the notes after them.", "substrate": {"formula": "Gd3GaO6", "space_group": "Cmc2_1", "lattice_lengths_A": [8.907, 11.164, 5.448], "face": "(110)", "cells_in_the_ending": 1, "outer_planes_before_relaxing": "O, GdO at 0.4 Å, GaO at 1.2 Å, GdO at 1.9 Å", "on_the_relaxed_bare_face": "each element's outermost atom lies at a depth of 0.0 Å for O, 0.2 Å for Gd and 0.7 Å for Ga", "hse06_gap_eV": 5.33, "r2scan_rvv10_gap_without_spin_orbit_coupling_eV": 4.24, "spin_orbit_coupling_included": true, "bare_ionisation_energy_eV": 6.17, "bare_electron_affinity_eV": 0.85}, "film": {"formula": "VNi3", "space_group": "I4/mmm", "lattice_lengths_A": [3.484, 3.484, 7.109], "face": "(001)", "cells_in_the_ending": 1, "outer_planes_before_relaxing": "VNi, Ni₂ at 1.8 Å", "on_the_relaxed_bare_face": "each element's outermost atom lies at a depth of 0.0 Å for V and 0.0 Å for Ni", "note": "The lattice lengths are the unstrained crystal's, and the bare levels the strained film's.", "bare_work_function_eV": 4.8}, "fit": "6 cells of VNi₃(001) on 2 of Gd₃GaO₆(110), with [100] along [1-10], in 77.8 Å² and 216 atoms; the film is strained by +4.3% and +2.5% in the plane and −3.5% along its normal", "values": {"electron_barrier_eV": 2.09, "hole_barrier_eV": 3.24, "work_of_separation_J_per_m2": 1.94, "shortest_distance_across_A": 1.74, "interface_dipole_eV": 1.86}, "standard_errors": {}, "definitions": {"electron_barrier_eV": "The substrate's conduction edge less the Fermi level.", "hole_barrier_eV": "The Fermi level less the substrate's valence edge.", "work_of_separation_J_per_m2": "The energy to part the interface into two relaxed slabs, with the film still strained.", "shortest_distance_across_A": "The shortest distance between an atom of the substrate and one of the film.", "interface_dipole_eV": "How far joining raises the film's levels against the substrate's, from where a common vacuum level puts them."}, "search": ["the learned potential PET-MAD, with D3's dispersion, relaxed 32 placings of 2 pairs of endings, and has a work of separation of 2.06 J/m² for this one", "Gd₃GaO₆ ends, before relaxing and in one cell of its face, in O, GdO at 0.4 Å, GaO at 1.2 Å, GdO at 1.9 Å", "VNi₃ ends, before relaxing and in one cell of its face, in VNi, Ni₂ at 1.8 Å", "the potential has no spin, and was given Y in place of Gd"], "other_endings": ["in the same DFT with VNi₃ ending in Ni₂, VNi at 1.8 Å, which ranks 0.66 J/m² behind: electron barrier 2.11 eV, hole barrier 3.22 eV, dipole +1.61 eV and work of separation 1.28 J/m², with a bare work function of 4.56 eV for VNi₃ and Ni–O nearest across (its joined cell's furthest atom, of Ni, moved 0.45 Å)"], "bonding": "shortest distance across 1.74 Å (V–O, the film's atom first); contacts within 1.17 times their covalent radii and 0.7 Å of both atoms' shortest: V–O 5.1 per nm² at 1.74–1.90 Å, Ni–Ga 1.3 per nm² at 2.31 Å, Ni–Gd 2.6 per nm² at 2.61–2.71 Å", "structure": {"cell_A": [[0.0, 7.141, 0.0], [-10.897, 0.0, 0.0], [0.0, 0.0, 48.0]], "symbols": "O Gd O Ga O Gd O O Gd O O Gd O O Gd O Ga O Gd O O Gd O Ga O Gd O O Gd O O Gd O O Gd O Ga O Gd O O Gd O Ga O Gd O O Gd O O Gd O O Gd O Ga O Gd O O Gd O Ga O Gd O O Gd O O Gd O O Gd O Ga O Gd O O Gd O Ga O Gd O O Gd O O Gd O O Gd O Ga O Gd O O Gd O Ga O Gd O O Gd O O Gd O O Gd O Ga O Gd O Ni Ni V Ni Ni Ni V Ni Ni Ni V Ni Ni Ni V Ni Ni Ni V Ni Ni Ni V Ni Ni Ni V Ni Ni Ni V Ni Ni Ni V Ni Ni Ni V Ni Ni Ni V Ni Ni Ni V Ni Ni Ni V Ni Ni Ni V Ni Ni Ni V Ni Ni Ni V Ni Ni Ni V Ni Ni Ni V Ni Ni Ni V Ni Ni Ni V Ni Ni Ni V Ni Ni Ni V Ni Ni Ni V Ni Ni Ni V Ni", "substrate_atoms": 120, "positions_from_the_learned_potential_A": [[-4.27, 6.86, 7.19], [-4.99, 4.82, 7.47], [-4.14, 2.86, 7.44], [-4.96, 1.28, 7.92], [-1.3, 1.4, 8.24], [-2.5, 6.75, 8.82], [-1.24, 4.8, 8.71], [-3.89, 5.0, 9.27], [-2.68, 3.04, 9.35], [-3.98, 1.11, 9.59], [-1.29, 6.88, 10.7], [-10.89, 4.86, 10.88], [-1.23, 2.96, 11.08], [-3.96, 3.22, 11.37], [-5.19, 1.37, 11.48], [-4.14, 6.47, 12.09], [-2.31, 6.65, 12.23], [-1.35, 5.17, 12.84], [-2.48, 3.18, 12.96], [-1.56, 0.85, 13.3], [-4.28, 1.53, 13.84], [-5.2, 6.34, 14.18], [-4.08, 4.36, 14.3], [-5.04, 2.87, 14.91], [-1.41, 3.08, 15.07], [-2.48, 1.04, 15.64], [-1.24, 6.31, 15.83], [-3.96, 6.58, 16.04], [-2.73, 4.66, 16.33], [-4.08, 2.61, 16.49], [-1.35, 1.36, 17.6], [-0.01, 6.45, 17.76], [-1.24, 4.53, 18.05], [-3.96, 4.8, 18.27], [-5.2, 2.93, 18.45], [-4.13, 0.89, 19.02], [-2.31, 1.1, 19.19], [-1.35, 6.75, 19.8], [-2.48, 4.77, 19.92], [-1.56, 2.44, 20.26], [-4.28, 3.12, 20.8], [-5.2, 0.79, 21.14], [-4.08, 5.94, 21.26], [-5.05, 4.46, 21.78], [-1.41, 4.64, 22.02], [-2.46, 2.61, 22.62], [-1.21, 0.77, 22.76], [-3.94, 1.02, 22.95], [-2.7, 6.26, 23.16], [-3.99, 4.18, 23.3], [-1.34, 2.84, 24.66], [-10.85, 0.92, 24.72], [-1.2, 6.15, 24.91], [-3.99, 6.28, 25.03], [-5.29, 4.34, 25.04], [-4.11, 2.53, 25.65], [-2.42, 2.69, 26.21], [-1.67, 1.13, 26.96], [-2.6, 6.31, 26.57], [-1.77, 4.28, 26.98], [-9.72, 6.86, 7.19], [-10.44, 4.82, 7.47], [-9.59, 2.86, 7.44], [-10.41, 1.28, 7.92], [-6.75, 1.4, 8.24], [-7.95, 6.75, 8.82], [-6.68, 4.8, 8.71], [-9.34, 5.0, 9.27], [-8.13, 3.04, 9.35], [-9.43, 1.11, 9.59], [-6.74, 6.88, 10.7], [-5.44, 4.86, 10.88], [-6.68, 2.96, 11.08], [-9.41, 3.22, 11.37], [-10.64, 1.37, 11.48], [-9.59, 6.47, 12.09], [-7.76, 6.65, 12.23], [-6.8, 5.17, 12.84], [-7.93, 3.18, 12.96], [-7.0, 0.85, 13.3], [-9.73, 1.53, 13.84], [-10.65, 6.34, 14.18], [-9.52, 4.36, 14.3], [-10.48, 2.87, 14.91], [-6.85, 3.08, 15.07], [-7.93, 1.04, 15.64], [-6.69, 6.31, 15.83], [-9.41, 6.58, 16.04], [-8.18, 4.66, 16.33], [-9.52, 2.61, 16.49], [-6.8, 1.36, 17.6], [-5.46, 6.45, 17.76], [-6.69, 4.53, 18.05], [-9.41, 4.8, 18.27], [-10.65, 2.93, 18.45], [-9.58, 0.89, 19.02], [-7.76, 1.1, 19.19], [-6.8, 6.75, 19.8], [-7.93, 4.77, 19.92], [-7.0, 2.44, 20.26], [-9.73, 3.12, 20.8], [-10.65, 0.79, 21.14], [-9.52, 5.94, 21.26], [-10.49, 4.46, 21.83], [-6.86, 4.6, 22.12], [-7.98, 2.63, 22.74], [-6.69, 0.85, 22.79], [-9.43, 1.02, 23.02], [-8.21, 6.28, 23.24], [-9.55, 4.26, 23.44], [-6.98, 2.75, 24.95], [-5.38, 0.89, 24.68], [-6.65, 6.08, 24.77], [-9.33, 6.37, 25.31], [-10.68, 4.48, 25.37], [-9.7, 2.49, 25.82], [-8.05, 2.71, 26.58], [-5.87, 0.63, 27.0], [-7.59, 6.27, 26.68], [-5.77, 4.81, 27.14], [-0.05, 0.94, 40.81], [-1.86, 2.73, 40.81], [-0.05, 2.73, 39.24], [-1.87, 0.94, 39.23], [-1.86, 2.73, 37.49], [-0.05, 0.94, 37.5], [-1.87, 0.94, 35.8], [-0.05, 2.73, 35.8], [-0.05, 0.94, 34.09], [-1.87, 2.73, 34.09], [-0.06, 2.73, 32.41], [-1.88, 0.93, 32.38], [-1.85, 2.72, 30.7], [-0.06, 0.92, 30.69], [-1.81, 1.1, 28.85], [-10.88, 2.74, 29.12], [-7.31, 0.94, 40.81], [-9.13, 2.73, 40.81], [-7.31, 2.73, 39.24], [-9.13, 0.94, 39.23], [-9.13, 2.73, 37.49], [-7.31, 0.94, 37.5], [-9.13, 0.94, 35.8], [-7.31, 2.73, 35.8], [-7.31, 0.94, 34.09], [-9.13, 2.73, 34.09], [-7.28, 2.73, 32.41], [-9.12, 0.94, 32.4], [-9.12, 2.73, 30.73], [-7.3, 1.02, 30.68], [-9.17, 0.94, 29.08], [-7.53, 2.71, 28.86], [-3.68, 0.94, 40.81], [-5.5, 2.73, 40.81], [-3.68, 2.73, 39.24], [-5.5, 0.94, 39.23], [-5.5, 2.73, 37.49], [-3.68, 0.94, 37.5], [-5.5, 0.94, 35.8], [-3.68, 2.73, 35.8], [-3.68, 0.94, 34.09], [-5.5, 2.73, 34.09], [-3.72, 2.73, 32.37], [-5.49, 0.97, 32.36], [-5.54, 2.71, 30.51], [-3.68, 0.96, 30.66], [-5.53, 0.8, 28.7], [-3.64, 2.7, 29.04], [-0.05, 4.51, 40.81], [-1.86, 6.3, 40.81], [-0.05, 6.3, 39.24], [-1.87, 4.51, 39.23], [-1.86, 6.3, 37.49], [-0.05, 4.51, 37.5], [-1.87, 4.51, 35.8], [-0.05, 6.3, 35.8], [-0.05, 4.51, 34.09], [-1.87, 6.3, 34.09], [-0.09, 6.3, 32.43], [-1.88, 4.52, 32.38], [-1.81, 6.3, 30.6], [-0.06, 4.53, 30.71], [-1.83, 4.35, 28.87], [-10.87, 6.26, 28.97], [-7.31, 4.51, 40.81], [-9.13, 6.3, 40.81], [-7.31, 6.3, 39.24], [-9.13, 4.51, 39.23], [-9.13, 6.3, 37.49], [-7.31, 4.51, 37.5], [-9.13, 4.51, 35.8], [-7.31, 6.3, 35.8], [-7.31, 4.51, 34.09], [-9.13, 6.3, 34.09], [-7.31, 6.3, 32.38], [-9.12, 4.51, 32.4], [-9.2, 6.29, 30.76], [-7.31, 4.44, 30.67], [-9.16, 4.52, 29.05], [-7.41, 6.31, 29.26], [-3.68, 4.51, 40.81], [-5.5, 6.3, 40.81], [-3.68, 6.3, 39.24], [-5.5, 4.51, 39.23], [-5.5, 6.3, 37.49], [-3.68, 4.51, 37.5], [-5.5, 4.51, 35.8], [-3.68, 6.3, 35.8], [-3.68, 4.51, 34.09], [-5.5, 6.3, 34.09], [-3.66, 6.3, 32.36], [-5.49, 4.5, 32.35], [-5.49, 6.32, 30.68], [-3.66, 4.5, 30.65], [-5.47, 4.65, 28.84], [-3.65, 6.32, 29.11]], "relaxed_positions_A": [[-4.27, 6.86, 7.19], [-4.99, 4.82, 7.47], [-4.14, 2.86, 7.44], [-4.96, 1.28, 7.92], [-1.3, 1.4, 8.24], [-2.5, 6.75, 8.82], [-1.24, 4.8, 8.71], [-3.89, 5.0, 9.27], [-2.68, 3.04, 9.35], [-3.98, 1.11, 9.59], [-1.29, 6.88, 10.7], [-10.89, 4.86, 10.88], [-1.23, 2.96, 11.08], [-3.96, 3.22, 11.37], [-5.19, 1.37, 11.48], [-4.14, 6.47, 12.09], [-2.31, 6.65, 12.23], [-1.35, 5.17, 12.84], [-2.48, 3.18, 12.96], [-1.56, 0.85, 13.3], [-4.28, 1.53, 13.84], [-5.2, 6.34, 14.18], [-4.08, 4.36, 14.3], [-5.04, 2.87, 14.91], [-1.41, 3.08, 15.07], [-2.48, 1.04, 15.64], [-1.24, 6.31, 15.83], [-3.96, 6.58, 16.04], [-2.73, 4.66, 16.33], [-4.08, 2.61, 16.49], [-1.35, 1.36, 17.6], [-0.01, 6.45, 17.76], [-1.24, 4.53, 18.05], [-3.96, 4.8, 18.27], [-5.2, 2.93, 18.45], [-4.13, 0.89, 19.02], [-2.31, 1.1, 19.19], [-1.35, 6.75, 19.8], [-2.48, 4.77, 19.92], [-1.56, 2.44, 20.26], [-4.28, 3.12, 20.8], [-5.2, 0.79, 21.14], [-4.08, 5.94, 21.26], [-5.04, 4.46, 21.81], [-1.39, 4.65, 22.03], [-2.45, 2.62, 22.66], [-1.21, 0.76, 22.81], [-3.95, 1.01, 22.98], [-2.7, 6.24, 23.22], [-4.02, 4.17, 23.33], [-1.35, 2.88, 24.7], [-10.87, 0.92, 24.81], [-1.25, 6.17, 25.03], [-4.02, 6.27, 25.07], [-5.3, 4.32, 25.13], [-4.09, 2.5, 25.71], [-2.4, 2.7, 26.25], [-1.67, 1.18, 27.04], [-2.69, 6.34, 26.71], [-1.82, 4.28, 27.09], [-9.72, 6.86, 7.19], [-10.44, 4.82, 7.47], [-9.59, 2.86, 7.44], [-10.41, 1.28, 7.92], [-6.75, 1.4, 8.24], [-7.95, 6.75, 8.82], [-6.68, 4.8, 8.71], [-9.34, 5.0, 9.27], [-8.13, 3.04, 9.35], [-9.43, 1.11, 9.59], [-6.74, 6.88, 10.7], [-5.44, 4.86, 10.88], [-6.68, 2.96, 11.08], [-9.41, 3.22, 11.37], [-10.64, 1.37, 11.48], [-9.59, 6.47, 12.09], [-7.76, 6.65, 12.23], [-6.8, 5.17, 12.84], [-7.93, 3.18, 12.96], [-7.0, 0.85, 13.3], [-9.73, 1.53, 13.84], [-10.65, 6.34, 14.18], [-9.52, 4.36, 14.3], [-10.48, 2.87, 14.91], [-6.85, 3.08, 15.07], [-7.93, 1.04, 15.64], [-6.69, 6.31, 15.83], [-9.41, 6.58, 16.04], [-8.18, 4.66, 16.33], [-9.52, 2.61, 16.49], [-6.8, 1.36, 17.6], [-5.46, 6.45, 17.76], [-6.69, 4.53, 18.05], [-9.41, 4.8, 18.27], [-10.65, 2.93, 18.45], [-9.58, 0.89, 19.02], [-7.76, 1.1, 19.19], [-6.8, 6.75, 19.8], [-7.93, 4.77, 19.92], [-7.0, 2.44, 20.26], [-9.73, 3.12, 20.8], [-10.65, 0.79, 21.14], [-9.52, 5.94, 21.26], [-10.48, 4.46, 21.86], [-6.84, 4.62, 22.13], [-7.98, 2.64, 22.79], [-6.7, 0.83, 22.81], [-9.45, 1.02, 23.05], [-8.23, 6.27, 23.31], [-9.59, 4.26, 23.48], [-7.0, 2.75, 24.98], [-5.4, 0.89, 24.74], [-6.68, 6.09, 24.87], [-9.33, 6.37, 25.37], [-10.69, 4.5, 25.49], [-9.69, 2.51, 25.88], [-8.06, 2.74, 26.65], [-5.8, 0.62, 27.12], [-7.6, 6.29, 26.82], [-5.68, 4.84, 27.27], [0.0, 0.97, 40.92], [-1.81, 2.75, 40.92], [0.01, 2.75, 39.35], [-1.81, 0.96, 39.34], [-1.81, 2.75, 37.61], [0.0, 0.97, 37.61], [-1.81, 0.97, 35.92], [0.0, 2.75, 35.92], [0.0, 0.97, 34.2], [-1.81, 2.75, 34.2], [-0.0, 2.75, 32.52], [-1.82, 0.95, 32.49], [-1.8, 2.75, 30.83], [-0.01, 0.93, 30.82], [-1.68, 1.13, 28.94], [-10.86, 2.76, 29.27], [-7.26, 0.97, 40.92], [-9.08, 2.75, 40.92], [-7.26, 2.75, 39.35], [-9.08, 0.96, 39.34], [-9.08, 2.75, 37.61], [-7.26, 0.97, 37.61], [-9.08, 0.97, 35.92], [-7.26, 2.75, 35.92], [-7.26, 0.97, 34.2], [-9.08, 2.75, 34.2], [-7.23, 2.75, 32.52], [-9.06, 0.97, 32.51], [-9.08, 2.75, 30.84], [-7.26, 1.08, 30.76], [-9.16, 0.96, 29.19], [-7.51, 2.73, 28.89], [-3.63, 0.97, 40.92], [-5.44, 2.75, 40.92], [-3.63, 2.75, 39.35], [-5.45, 0.96, 39.34], [-5.44, 2.75, 37.61], [-3.63, 0.97, 37.61], [-5.44, 0.97, 35.92], [-3.63, 2.75, 35.92], [-3.63, 0.97, 34.2], [-5.44, 2.75, 34.2], [-3.66, 2.75, 32.49], [-5.44, 1.0, 32.47], [-5.46, 2.74, 30.59], [-3.6, 0.99, 30.8], [-5.47, 0.78, 28.82], [-3.56, 2.7, 29.15], [0.0, 4.54, 40.92], [-1.81, 6.32, 40.92], [0.01, 6.32, 39.35], [-1.81, 4.54, 39.34], [-1.81, 6.32, 37.61], [0.0, 4.54, 37.61], [-1.81, 4.54, 35.92], [0.0, 6.32, 35.92], [0.0, 4.54, 34.2], [-1.81, 6.32, 34.2], [-0.03, 6.32, 32.55], [-1.83, 4.55, 32.49], [-1.75, 6.32, 30.7], [-0.0, 4.56, 30.83], [-1.74, 4.37, 28.98], [-10.8, 6.29, 29.05], [-7.26, 4.54, 40.92], [-9.08, 6.32, 40.92], [-7.26, 6.32, 39.35], [-9.08, 4.54, 39.34], [-9.08, 6.32, 37.61], [-7.26, 4.54, 37.61], [-9.08, 4.54, 35.92], [-7.26, 6.32, 35.92], [-7.26, 4.54, 34.2], [-9.08, 6.32, 34.2], [-7.26, 6.33, 32.48], [-9.06, 4.53, 32.51], [-9.15, 6.32, 30.85], [-7.25, 4.42, 30.76], [-9.13, 4.53, 29.18], [-7.31, 6.33, 29.42], [-3.63, 4.54, 40.92], [-5.44, 6.32, 40.92], [-3.63, 6.32, 39.35], [-5.45, 4.54, 39.34], [-5.44, 6.32, 37.61], [-3.63, 4.54, 37.61], [-5.44, 4.54, 35.92], [-3.63, 6.32, 35.92], [-3.63, 4.54, 34.2], [-5.44, 6.32, 34.2], [-3.59, 6.32, 32.48], [-5.43, 4.51, 32.45], [-5.43, 6.35, 30.84], [-3.59, 4.51, 30.75], [-5.41, 4.72, 28.98], [-3.63, 6.36, 29.25]], "largest_force_eV_per_A": 0.034}, "notes_on_the_results": {"warnings": ["The joined cell has rearranged, moving an atom of O in Gd₃GaO₆ by 1.6 Å, and another search could end elsewhere.", "The crystals have begun to react or mix, and the values include that. These atoms have lost at least half of their shortest bonds to their own crystal, and are bonded to the other: 1 Ga of Gd₃GaO₆ (from O to Ni) and 2 O of Gd₃GaO₆ (from Ga to V)."]}, "run_times": ["structure search with the learned potential PET-MAD and D3 (216 atoms): 461 s on 16 vCPUs (AMD EPYC).", "r²SCAN+rVV10 potentials and edges of a bulk crystal in our DFT code (20 atoms): 8 s on 16 vCPUs (AMD EPYC).", "HSE06 band edges of a bulk crystal in our DFT code (20 atoms): 67 s on 60 vCPUs (AMD EPYC).", "r²SCAN+rVV10 relaxation of a slab in our DFT code, 5 runs (120 to 216 atoms): 360 to 10,324 s each on 16 vCPUs (AMD EPYC).", "r²SCAN+rVV10 single point of a slab in our DFT code, 2 runs (216 atoms): 5,028 to 7,238 s each on 60 vCPUs (AMD EPYC).", "r²SCAN+rVV10 single point of a slab in our DFT code (120 atoms): 487 s on 16 vCPUs (AMD EPYC).", "r²SCAN+rVV10 relaxation of a slab in our DFT code, 2 runs (96 atoms): 77 to 143 s each on 16 vCPUs (AMD EPYC, Intel Xeon).", "r²SCAN+rVV10 single point of a slab in our DFT code, 2 runs (96 atoms): 229 to 418 s each on 16 vCPUs (AMD EPYC)."]}